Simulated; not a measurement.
{"material": "amorphous Sb₁₁Ge₈Te₆₉.₇Se₁₁.₃", "family": "chalcogenide glasses", "design": {"Ge": 8, "As": 0, "Sb": 11, "Si": 0, "Ga": 0, "chalcogens": {"Te": 86, "Se": 14}}, "nominal_atomic_percent": {"Sb": 11, "Ge": 8, "Te": 69.66, "Se": 11.34}, "method": "One small cell of this glass, which a learned potential quenched from the melt. r²SCAN-D3 in the DFT code relaxed the atoms without spin, in a cell whose volume the potential had set, and HSE06 was run on the result. A gap lies between a cell's highest filled and lowest empty levels at Γ. The gap without tail states leaves about four orbitals per hundred atoms out of each band. The formation energy is from the elements' crystals, with no correction. The quench is many orders of magnitude faster than any real melt's, and the glass has no hydrogen or pores, so a deposited film may be denser or lighter. This composition may crystallise or unmix when it is really melted. In tests r²SCAN-D3 lowered the potential's resting cells by 20 to 75 meV/atom, so the potential's structures are approximate.", "check_against_measurements": "None of these values has been checked against measurements.", "atoms_in_the_cell": {"Ge": 6, "Sb": 10, "Se": 9, "Te": 56}, "shows_crystalline_order": false, "formation_energy_ev_per_atom": 0.035, "r2scan_gap_ev": 0.294, "r2scan_gap_without_tail_states_ev": 0.853, "hse06_gap_ev": 0.461, "hse06_gap_without_tail_states_ev": 1.138, "relaxation": {"converged": true, "steps": 20, "energy_change_ev": -3.247, "largest_force_left_ev_per_angstrom": 0.05}, "structure_from_the_learned_potential": {"cubic_cell_side_angstrom": 14.128, "positions_angstrom": {"Ge": [[6.985, 5.009, 4.298], [11.602, 10.011, 3.21], [12.548, 9.383, 13.526], [3.629, 5.477, 4.251], [6.057, 12.212, 9.007], [5.397, 9.881, 9.676]], "Sb": [[7.169, 1.939, 6.346], [13.487, 3.126, 5.639], [11.526, 14.082, 5.115], [1.869, 13.2, 4.282], [3.69, 1.117, 11.532], [9.159, 12.793, 1.619], [2.9, 11.075, 7.297], [10.701, 3.61, 2.82], [1.548, 11.507, 11.212], [0.246, 3.458, 1.274]], "Se": [[2.564, 5.017, 6.346], [13.2, 1.432, 3.638], [7.036, 12.233, 6.79], [4.725, 9.207, 7.5], [11.981, 4.178, 0.621], [11.332, 2.05, 6.658], [4.074, 12.286, 5.308], [8.171, 4.333, 6.245], [3.792, 12.949, 8.912]], "Te": [[9.266, 9.589, 4.259], [5.828, 10.799, 3.055], [12.059, 2.609, 10.761], [4.072, 12.778, 13.081], [8.023, 8.06, 7.585], [10.347, 10.62, 12.696], [9.527, 12.138, 7.528], [8.64, 5.485, 2.347], [5.793, 8.907, 13.552], [13.619, 10.188, 9.61], [6.678, 11.863, 12.683], [11.921, 12.334, 2.05], [1.582, 6.302, 2.77], [7.867, 9.299, 1.745], [3.803, 3.085, 13.616], [0.059, 0.747, 0.218], [5.268, 6.085, 13.978], [1.441, 7.644, 9.215], [7.723, 5.175, 12.975], [5.556, 7.17, 4.624], [10.469, 9.378, 7.298], [12.311, 12.703, 9.444], [1.196, 7.199, 6.473], [0.819, 0.816, 11.671], [2.081, 7.128, 0.149], [3.063, 0.213, 1.809], [12.113, 5.366, 4.525], [9.362, 3.382, 10.215], [3.409, 9.226, 11.386], [0.473, 10.996, 13.765], [11.324, 13.184, 12.064], [10.723, 6.973, 10.864], [6.28, 4.219, 10.053], [5.84, 0.13, 2.314], [1.071, 1.05, 8.006], [6.727, 1.916, 0.293], [5.044, 3.348, 3.633], [1.282, 10.336, 3.426], [7.297, 13.874, 10.629], [13.184, 7.242, 12.093], [5.009, 2.593, 8.153], [8.955, 0.434, 3.844], [7.47, 8.417, 10.252], [1.367, 4.587, 12.947], [13.277, 9.948, 5.249], [9.385, 0.934, 14.065], [2.388, 3.55, 9.586], [9.191, 7.589, 13.375], [12.213, 8.049, 1.65], [3.802, 9.786, 1.461], [2.7, 1.598, 5.81], [11.539, 6.314, 8.15], [3.842, 5.918, 10.029], [14.121, 12.843, 6.735], [8.999, 1.116, 8.556], [13.415, 4.435, 9.165]]}}, "structure_relaxed_by_dft": {"cubic_cell_side_angstrom": 14.128, "positions_angstrom": {"Ge": [[7.077, 4.784, 4.447], [11.456, 10.186, 3.039], [12.45, 9.303, 13.264], [3.781, 5.576, 4.366], [5.947, 12.14, 9.227], [5.418, 9.728, 9.471]], "Sb": [[7.469, 1.689, 6.628], [13.532, 3.146, 5.735], [11.58, 14.012, 4.991], [1.899, 13.261, 4.239], [3.607, 1.514, 11.48], [9.041, 12.842, 1.749], [2.8, 10.917, 7.069], [10.78, 3.658, 3.152], [1.669, 11.386, 11.023], [0.071, 3.408, 1.423]], "Se": [[2.343, 5.166, 6.284], [13.315, 1.363, 3.613], [7.147, 12.407, 7.143], [4.7, 9.146, 7.308], [11.807, 4.115, 0.779], [11.386, 1.965, 6.598], [4.083, 12.206, 5.191], [8.149, 4.209, 6.477], [3.61, 12.701, 8.855]], "Te": [[9.122, 10.274, 4.169], [5.624, 10.372, 3.027], [12.387, 3.254, 10.416], [3.495, 12.871, 12.953], [8.321, 8.384, 7.207], [10.348, 10.475, 12.169], [9.668, 12.558, 8.004], [8.688, 5.438, 2.563], [6.333, 8.373, 13.396], [13.748, 9.999, 9.314], [6.084, 11.958, 13.216], [11.866, 12.434, 1.79], [1.682, 6.553, 3.114], [7.899, 9.294, 1.719], [3.634, 3.082, 13.954], [0.14, 0.751, 0.353], [5.02, 5.839, 14.001], [1.279, 7.573, 9.376], [7.316, 4.432, 12.914], [5.866, 7.071, 4.673], [10.589, 9.875, 7.57], [12.555, 12.812, 9.381], [1.299, 7.518, 6.624], [0.818, 0.787, 11.803], [2.524, 7.462, 0.674], [3.296, 0.296, 1.907], [12.347, 5.567, 4.574], [9.77, 3.939, 10.056], [3.478, 9.153, 11.227], [0.461, 10.752, 13.576], [11.457, 12.942, 12.017], [10.739, 7.004, 10.393], [6.342, 3.833, 10.15], [5.903, 0.073, 2.811], [1.098, 1.143, 7.837], [6.846, 1.941, 0.815], [4.983, 3.288, 3.697], [1.111, 10.564, 3.37], [7.166, 13.47, 11.175], [12.89, 6.934, 12.118], [4.987, 1.995, 8.005], [9.101, 0.709, 3.725], [7.347, 7.999, 9.809], [1.321, 4.587, 13.284], [13.121, 10.071, 5.083], [9.068, 0.628, 13.678], [2.349, 3.733, 9.973], [8.708, 6.923, 13.268], [11.845, 8.164, 1.435], [3.711, 10.149, 1.113], [3.08, 1.837, 5.937], [11.41, 6.448, 7.609], [4.346, 5.665, 9.796], [0.056, 12.931, 6.672], [8.799, 1.364, 9.148], [13.518, 4.864, 8.416]]}}, "run_times": ["a learned potential's quench at 0.5 K/ps in LAMMPS, 4 melts to a run, 4 runs (399 to 401 atoms): 4,195 to 4,551 s each on 4 vCPUs (AMD EPYC).", "a learned potential's quench of 6 small cells in LAMMPS (77 atoms): 323 s on 4 vCPUs (AMD EPYC).", "r²SCAN-D3 relaxation, 6 runs (77 to 81 atoms): 315 to 633 s each on 16 vCPUs (Intel Xeon).", "r²SCAN-D3 single point, 6 runs (77 to 81 atoms): 15 to 26 s each on 16 vCPUs (Intel Xeon).", "HSE06 single point, 6 runs (77 to 81 atoms): 53 to 77 s each on 16 vCPUs (Intel Xeon)."]}